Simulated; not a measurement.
{"formula": "FrPaB2O6", "space_group": "Pmn2_1", "property": "effective masses", "method": {"name": "r²SCAN without spin–orbit coupling or phonons, as the bare bands' conductivity masses, averaged over each edge's carriers at 300 K", "program": "The DFT code and BoltzTraP2 26.3.1"}, "notes": ["A carrier's mass is the harmonic mean over directions.", "The distance to the next band is the least at one k-point, among the states within 0.1 eV of the edge.", "A density-of-states mass gives the effective density of states at 300 K, and can lie under the conductivity mass where a band isn't parabolic.", "Values are capped at 50 mₑ. A heavier mass is only rough, and the interpolation's noise can make it far too light.", "In reality an actinide's 5f bands are much changed by spin–orbit coupling and by correlation, which are left out, so the figures for any edge that is made of them are only a rough guide.", "Coordinates of k are in the reciprocal axes of the conventional cell.", "The remaining notes are on the crystal's structure and ground state.", "Nearly all the compounds of Fr from which the hull is built are copies of like elements' compounds, so a missing competing phase is likelier than usual.", "Few compounds of Pa have been made, so a missing competing phase is likelier than usual.", "Where empty 5f levels set the gap, that in r²SCAN can be far narrower than a hybrid functional's, and we haven't tested it against measurement.", "With spin–orbit coupling a gap in r²SCAN is usually too narrow, so it needn't be nearer the real one than the gap without."], "caution": "Some of these results are doubtful; see the notes after them.", "structure": {"cell": {"a": 7.879, "b": 4.225, "c": 10.519}, "sites": [["Fr", "2a", 0, 0.0409, 0], ["Pa", "2a", 0, 0.4215, 0.3987], ["B", "4b", 0.1601, 0.5146, 0.6847], ["O", "2a", 0, 0.5333, 0.7421], ["O", "2a", 0, 0.9211, 0.398], ["O", "4b", 0.1806, 0.4338, 0.5605], ["O", "4b", 0.2048, 0.4151, 0.2596]], "relaxed_in": "r²SCAN", "starting_structure": "a guess, made by putting other elements into a known structure and scaling its cell"}, "values": {"electron_mass_mₑ": 37, "electron_masses_by_direction_mₑ": {"along b": 14, "along a": "over 50", "along c": "over 50"}, "electron_density_of_states_mass_mₑ": 20, "effective_density_of_conduction_states_at_300_K_per_cm3": 2.3e+21, "conduction_bottom_at": "zone-boundary point k = (0, 0.5, 0)", "distance_to_the_next_conduction_band_eV": 0.0, "hole_mass_mₑ": 1.3, "hole_masses_by_direction_mₑ": {"along b": 0.55, "along c": 3.5, "along a": 7.2}, "hole_density_of_states_mass_mₑ": 2.2, "effective_density_of_valence_states_at_300_K_per_cm3": 8.3e+19, "valence_top_at": "Γ", "distance_to_the_next_valence_band_eV": 0.0}, "ground_state": {"method": "r²SCAN", "program": "dft", "energy_above_hull_meV_per_atom": 0, "magnetic_order": "none"}, "notes_on_the_results": {"notes": ["Electrons, whose edge lies at the zone-boundary point k = (0, 0.5, 0): 13.9 mₑ along b, 110 along a and 890 along c, with a harmonic mean of 36.7. Their density-of-states mass, with all bands and valleys, is 20.1 mₑ. At the edge's own wavevector, the next band lies 0.01 eV higher. Among the states within 0.1 eV of the edge, that vertical distance falls to zero."], "on_the_method": {"known_error": "We have no test on bands as narrow as its electrons', whose masses depend strongly on the functional, and whose real carriers often hop as small polarons."}}, "run_times": {"this_property": ["r²SCAN single point with band energies, 6 runs (20 atoms, 36 k-points): from 10 s (bands at 36 k-points) to 47 s (bands at 320 k-points) on 16 vCPUs (AMD EPYC), summing to 3.2 min.", "BoltzTraP2, band interpolation and Boltzmann transport (20 atoms, 12 bands, 576 irreducible k-points): 14 s on 4 vCPUs (AMD EPYC).", "Together these used 52 vCPU-minutes."]}}